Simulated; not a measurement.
{"formula": "La3Cd2Sb3O14", "space_group": "R-3m", "property": "effective masses", "method": {"name": "r²SCAN without spin–orbit coupling or phonons, as the bare bands' conductivity masses, averaged over each edge's carriers at 300 K", "program": "The DFT code and BoltzTraP2 26.3.1", "known_error": "In our tests against HSE06 with spin–orbit coupling, r²SCAN's mean masses were 8% off for the electrons of 12 semiconductors and 13% off for the holes of nine, which were mostly too light."}, "notes": ["A carrier's mass is the harmonic mean over directions.", "The distance to the next band is the least at one k-point, among the states within 0.1 eV of the edge.", "The remaining notes are on the crystal's structure and ground state.", "The gap in r²SCAN is typically 20 to 30% too narrow, by our tests."], "structure": {"cell": {"a": 7.631, "c": 17.996}, "sites": [["La", "9d", 0.5, 0, 0.5], ["Cd", "3a", 0, 0, 0], ["Cd", "3b", 0, 0, 0.5], ["Sb", "9e", 0.5, 0, 0], ["O", "6c", 0, 0, 0.1178], ["O", "18h", 0.1303, 0.8697, 0.6824], ["O", "18h", 0.1531, 0.8469, 0.441]], "relaxed_in": "r²SCAN", "starting_structure": "a guess, made by putting other elements into another crystal's structure, and relaxing or resizing it with learned potentials"}, "values": {"electron_mass_mₑ": 0.39, "electron_masses_by_direction_mₑ": {"in the ab plane": 0.37, "along c": 0.45}, "electron_density_of_states_mass_mₑ": 0.38, "effective_density_of_conduction_states_at_300_K_per_cm3": 5.9e+18, "conduction_bottom_at": "Γ", "distance_to_the_next_conduction_band_eV": 1.84, "hole_mass_mₑ": 2.0, "hole_masses_by_direction_mₑ": {"in the ab plane": 2.6, "along c": 1.4}, "hole_density_of_states_mass_mₑ": 3.7, "effective_density_of_valence_states_at_300_K_per_cm3": 1.8e+20, "valence_top_at": "Γ", "distance_to_the_next_valence_band_eV": 0.0}, "ground_state": {"method": "r²SCAN", "program": "dft", "energy_above_hull_meV_per_atom": 0, "magnetic_order": "none"}, "notes_on_the_results": {"notes": ["Two bands meet at the valence top, to within 5 meV."]}, "run_times": {"this_property": ["r²SCAN single point with band energies, 6 runs (22 atoms, 3×3×3 k-mesh): from 14 s (bands at 32 k-points) to 38 s (bands at 320 k-points) on 16 vCPUs (Intel Xeon), summing to 2.6 min.", "BoltzTraP2, band interpolation and Boltzmann transport (22 atoms, 4 bands, 473 irreducible k-points): 16 s on 4 vCPUs (AMD EPYC).", "Together these used 42 vCPU-minutes."]}}